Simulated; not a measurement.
{"series": "Thermal ALD from Mo((CH3)3CN)2(N(CH3)2)2 and SiH4", "what_changes": "the film or its face", "about": "These values are gathered from the members' own records, and the series may have further members that aren't given here. A pair of members is compared in the methods that have both. The methods disagree on it if two put it in opposite orders, each by more than any stated margin, and it's otherwise too close to tell if one is within that margin. Signs are counted likewise. A percentage is null where the mean size is within the margin. Agreement between methods doesn't show that they're right.", "quantities": [{"quantity": "the lowest temperature at which the precursor by itself goes on depositing its metal, or a carbide, nitride, oxide or phosphide of it, in K", "methods_and_checks": ["Our own mean-field simulations of thermal ALD on one face of the film, every 25 °C from 50 to 650 °C, with rate constants from plane-wave DFT: rev-vdW-DF2's structures and vibrations, and each functional's single points. Doses are 10 Pa of the precursor for 2 s and 100 Pa of each co-reactant for 10 s. optB88-vdW is close kin to rev-vdW-DF2, and RPBE has no dispersion, which can give a molecule a false barrier to landing. The model has only the film's own surface and buries free carbon only where a quantity says so, so it can miss the decomposition that ends a real window. It assumes that by-products never return, so that an uphill cycle can run, that a dose of Si or B limits itself, and that just one layer of a compound film can react in a cycle, and mixes freely. It also assumes that H and a co-reactant's own species don't crowd the precursor's, though in DFT's layers they do. Many windows rest on that, so a note gives rev-vdW-DF2's value with shared crowding where it differs. Each cycle has its own list of steps, whose choice can change a carbon-bearing precursor's growth hundreds of times, and decide whether there is any. A full layer can jam, since a step's products need their whole size in it, which can give a false lack of growth. Growth can be very sensitive to those sizes: making one residue 7% smaller cut one cycle's a hundredfold, and giving fragments that differ only in H their own sizes, in place of one, moved some onsets by over 200 K, in several functionals alike. Growth counts as the film's where it's near its composition, the precursor doesn't go on depositing with its residues, and no one foreign solid stays favoured, with over one atom a nm² of its foreign elements on the face, through all the doses (in unlimited growth, the precursor's) of the last cycle, or of most of the last ones where they swing. One usually is after some dose, so a real film may be impure. Growth doesn't count as self-limited where a longer dose of the precursor, or of a co-reactant with Al or Zn, was found to raise the deposit steeply, to several layers. All four functionals put every checked deposition from a halide, a carbonyl or RuO4 too far uphill, by about half of its enthalpy's mean size, so a lack of growth, or etching, may be false even where they agree. This model missed our pass mark against published processes (70% of each outcome right, and temperatures within 50 K, better than guessing their median and 75% in order). So did an earlier version, whose cases guided its changes. It ran at its own doses, on flat faces, and is fitted to no case, but wasn't built blind to any. Growth counted, self-limited or not, at any temperature that the paper tried, unless one foreign solid stayed favoured. The figures are rev-vdW-DF2's. Its new cases are too few for a pass. Of 6 processes that grew the metal, it grew it in 3, but all of those are just old cases with one more dose. In 6 that grew an oxide or a nitride, it grew no metal, but nothing else either. For 7 precursors, its temperatures of decomposition were a mean 219 K from the published ones (42% of the absolute temperature; +162 K with its sign), or 120 K (23%; +40 K) if their carbon can become graphite, against 85 K for guessing their median. Many of the published ones are only upper bounds, and one is disputed. On the old cases, which are no test of the changes, it grew the metal in 19 of the 24 that did (RPBE in 4, and rev-vdW-DF2 in 2 if every adsorbate crowds every other), and wrongly in 3 of the 11 that didn't. It was off by 78 K (16%; +58 K) in 18 lowest reported temperatures of growth, against 47 K for guessing, and by 267 K (50%; +255 K) in 8 of decomposition, or 126 K (24%; +37 K) with graphite, against 86 K. Temperatures outside 50 to 650 °C count as those ends, and without graphite 9 of the 15 precursors didn't decompose below 650 °C. Most of the processes that grew the metal burn the ligands of Ru, Rh or Ir, and none confirms the model's growth from a chloride, or of a silicide or an aluminide. The model also missed our pass mark on published processes for Co, Cu, Ni, Pt, W and four nitrides, with no silicide or aluminide among them. They were listed beforehand, but the model was then changed after runs on closely related cycles, and a few weren't calculated. In rev-vdW-DF2 it grew the metal in 13 of 15 that did (7 if every adsorbate crowds every other, and 4 in RPBE), though two of those were only a Cu precursor's own decomposition. The count stayed at 13 until more of nitrogen's steps were added, which made it 14, but that came after these results had been seen, so the gain is no test. It grew the metal in just 2 of 12 more that had been set aside as poorer tests. It grew a conducting nitride in 2 of 10 that did, and only from 450 °C. Of 28 that gave an oxide, another nitride or nothing, it wrongly grew the conductor in 11 (4 with that crowding), and nothing in 14. With O₂ or O₃ as the only co-reactant, all 12 processes of Co, Cu, Ni and W really gave oxides, but it gave the metal in 7. It was off by a mean 122 K (23% of the absolute temperature; +89 K with its sign) in 11 lowest reported temperatures of growth, most of all on the nitrides, against 79 K for guessing their median. In 11 temperatures of decomposition, many only bounds and none on Cu or Ni, it was off by 264 K (51%; +264 K), or 135 K (26%; +84 K) with graphite, against 66 K. Those figures count as 650 °C the 2 that didn't grow below that, and the 7 that didn't decompose (1 with graphite)."], "members": [{"member": "Mo(110)", "note": "No temperature can be given in rev-vdW-DF2, r²SCAN+rVV10, optB88-vdW and RPBE. The precursor's carbon has no sink in the model's main runs, so any that stays shuts the face, and limits the growth by assumption. A lack of deposition by the precursor alone, or a window's upper end, is therefore no sign that it's stable. In the other limit, if its carbon can also become graphite with no barrier, which may be too easy, the precursor alone first goes on depositing at 550 °C in rev-vdW-DF2. Only bare C atoms and chains become graphite, so any other fragments can jam the face, and delay that by over 100 K. Near or below the simulated amounts of C*, DFT's layers rebuild the face or react, so their saturation is unsure, and a real face may go on reacting."}, {"member": "Mo(111)", "note": "No temperature can be given in rev-vdW-DF2, r²SCAN+rVV10, optB88-vdW and RPBE. With shared crowding, 498 K. The precursor's carbon has no sink in the model's main runs, so any that stays shuts the face, and limits the growth by assumption. A lack of deposition by the precursor alone, or a window's upper end, is therefore no sign that it's stable. In the other limit, if its carbon can also become graphite with no barrier, which may be too easy, the precursor alone first goes on depositing at 225 °C in rev-vdW-DF2. Only bare C atoms and chains become graphite, so any other fragments can jam the face, and delay that by over 100 K."}, {"member": "Mo(321)", "note": "No temperature can be given in rev-vdW-DF2, r²SCAN+rVV10, optB88-vdW and RPBE. In the model all sites are alike, and each fragment and top has the best place that was found, so on this face every site can act as the step's edge, and the terraces have no paths of their own. The precursor's carbon has no sink in the model's main runs, so any that stays shuts the face, and limits the growth by assumption. A lack of deposition by the precursor alone, or a window's upper end, is therefore no sign that it's stable. In the other limit, if its carbon can also become graphite with no barrier, which may be too easy, the precursor alone first goes on depositing at 325 °C in rev-vdW-DF2. Only bare C atoms and chains become graphite, so any other fragments can jam the face, and delay that by over 100 K. Near or below the simulated amounts of C*, DFT's layers rebuild the face or react, so their saturation is unsure, and a real face may go on reacting."}, {"member": "Mo₃Si(110)", "note": "No temperature can be given in RPBE. With shared crowding, 523 K. Any metal from the precursor by itself grows at this compound face's rates, though it would soon cover the face, so such growth may be false. The precursor's carbon has no sink in the model's main runs, so any that stays shuts the face, and limits the growth by assumption. A lack of deposition by the precursor alone, or a window's upper end, is therefore no sign that it's stable. In the other limit, if its carbon can also become graphite with no barrier, which may be too easy, the precursor alone first goes on depositing at 250 °C in rev-vdW-DF2. Only bare C atoms and chains become graphite, so any other fragments can jam the face, and delay that by over 100 K. Near or below the simulated amounts of N*, DFT's layers rebuild the face or react, so their saturation is unsure, and a real face may go on reacting.", "rev-vdW-DF2": 548.0, "optB88-vdW": 573.0}, {"member": "Mo₅Si₃(110)", "note": "No temperature can be given in RPBE. Any metal from the precursor by itself grows at this compound face's rates, though it would soon cover the face, so such growth may be false. The precursor's carbon has no sink in the model's main runs, so any that stays shuts the face, and limits the growth by assumption. A lack of deposition by the precursor alone, or a window's upper end, is therefore no sign that it's stable. In the other limit, if its carbon can also become graphite with no barrier, which may be too easy, the precursor alone first goes on depositing at 475 °C in rev-vdW-DF2. Only bare C atoms and chains become graphite, so any other fragments can jam the face, and delay that by over 100 K. Near or below the simulated amounts of N*, DFT's layers rebuild the face or react, so their saturation is unsure, and a real face may go on reacting.", "rev-vdW-DF2": 748.0, "optB88-vdW": 798.0}, {"member": "hexagonal MoSi₂(10-11)", "note": "No temperature can be given in RPBE. Any metal from the precursor by itself grows at this compound face's rates, though it would soon cover the face, so such growth may be false. The precursor's carbon has no sink in the model's main runs, so any that stays shuts the face, and limits the growth by assumption. A lack of deposition by the precursor alone, or a window's upper end, is therefore no sign that it's stable. In the other limit, if its carbon can also become graphite with no barrier, which may be too easy, the precursor alone first goes on depositing at 550 °C in rev-vdW-DF2. Only bare C atoms and chains become graphite, so any other fragments can jam the face, and delay that by over 100 K. Near or below the simulated amounts of N*, DFT's layers rebuild the face or react, so their saturation is unsure, and a real face may go on reacting.", "r²SCAN+rVV10": 923.0}, {"member": "tetragonal MoSi₂(110)", "note": "No temperature can be given in rev-vdW-DF2, r²SCAN+rVV10 and RPBE. With shared crowding, 923 K. Any metal from the precursor by itself grows at this compound face's rates, though it would soon cover the face, so such growth may be false. The precursor's carbon has no sink in the model's main runs, so any that stays shuts the face, and limits the growth by assumption. A lack of deposition by the precursor alone, or a window's upper end, is therefore no sign that it's stable. In the other limit, if its carbon can also become graphite with no barrier, which may be too easy, the precursor alone first goes on depositing at 400 °C in rev-vdW-DF2. Only bare C atoms and chains become graphite, so any other fragments can jam the face, and delay that by over 100 K. Near or below the simulated amounts of N*, DFT's layers rebuild the face or react, so their saturation is unsure, and a real face may go on reacting.", "optB88-vdW": 898.0}, {"member": "tetragonal MoSi₂(112)", "note": "No temperature can be given in RPBE. With shared crowding, 573 K. Any metal from the precursor by itself grows at this compound face's rates, though it would soon cover the face, so such growth may be false. The precursor's carbon has no sink in the model's main runs, so any that stays shuts the face, and limits the growth by assumption. A lack of deposition by the precursor alone, or a window's upper end, is therefore no sign that it's stable. In the other limit, if its carbon can also become graphite with no barrier, which may be too easy, the precursor alone first goes on depositing at 500 °C in rev-vdW-DF2. Only bare C atoms and chains become graphite, so any other fragments can jam the face, and delay that by over 100 K. Near or below the simulated amounts of N*, DFT's layers rebuild the face or react, so their saturation is unsure, and a real face may go on reacting.", "rev-vdW-DF2": 773.0, "r²SCAN+rVV10": 523.0, "optB88-vdW": 798.0}]}, {"quantity": "the lowest temperature at which one dose of the precursor by itself leaves a C atom a nm² in broken ligands, in K", "methods_and_checks": ["Our own mean-field simulations of thermal ALD on one face of the film, every 25 °C from 50 to 650 °C, with rate constants from plane-wave DFT: rev-vdW-DF2's structures and vibrations, and each functional's single points. Doses are 10 Pa of the precursor for 2 s and 100 Pa of each co-reactant for 10 s. optB88-vdW is close kin to rev-vdW-DF2, and RPBE has no dispersion, which can give a molecule a false barrier to landing. The model has only the film's own surface and buries free carbon only where a quantity says so, so it can miss the decomposition that ends a real window. It assumes that by-products never return, so that an uphill cycle can run, that a dose of Si or B limits itself, and that just one layer of a compound film can react in a cycle, and mixes freely. It also assumes that H and a co-reactant's own species don't crowd the precursor's, though in DFT's layers they do. Many windows rest on that, so a note gives rev-vdW-DF2's value with shared crowding where it differs. Each cycle has its own list of steps, whose choice can change a carbon-bearing precursor's growth hundreds of times, and decide whether there is any. A full layer can jam, since a step's products need their whole size in it, which can give a false lack of growth. Growth can be very sensitive to those sizes: making one residue 7% smaller cut one cycle's a hundredfold, and giving fragments that differ only in H their own sizes, in place of one, moved some onsets by over 200 K, in several functionals alike. Growth counts as the film's where it's near its composition, the precursor doesn't go on depositing with its residues, and no one foreign solid stays favoured, with over one atom a nm² of its foreign elements on the face, through all the doses (in unlimited growth, the precursor's) of the last cycle, or of most of the last ones where they swing. One usually is after some dose, so a real film may be impure. Growth doesn't count as self-limited where a longer dose of the precursor, or of a co-reactant with Al or Zn, was found to raise the deposit steeply, to several layers. All four functionals put every checked deposition from a halide, a carbonyl or RuO4 too far uphill, by about half of its enthalpy's mean size, so a lack of growth, or etching, may be false even where they agree. This model missed our pass mark against published processes (70% of each outcome right, and temperatures within 50 K, better than guessing their median and 75% in order). So did an earlier version, whose cases guided its changes. It ran at its own doses, on flat faces, and is fitted to no case, but wasn't built blind to any. Growth counted, self-limited or not, at any temperature that the paper tried, unless one foreign solid stayed favoured. The figures are rev-vdW-DF2's. Its new cases are too few for a pass. Of 6 processes that grew the metal, it grew it in 3, but all of those are just old cases with one more dose. In 6 that grew an oxide or a nitride, it grew no metal, but nothing else either. For 7 precursors, its temperatures of decomposition were a mean 219 K from the published ones (42% of the absolute temperature; +162 K with its sign), or 120 K (23%; +40 K) if their carbon can become graphite, against 85 K for guessing their median. Many of the published ones are only upper bounds, and one is disputed. On the old cases, which are no test of the changes, it grew the metal in 19 of the 24 that did (RPBE in 4, and rev-vdW-DF2 in 2 if every adsorbate crowds every other), and wrongly in 3 of the 11 that didn't. It was off by 78 K (16%; +58 K) in 18 lowest reported temperatures of growth, against 47 K for guessing, and by 267 K (50%; +255 K) in 8 of decomposition, or 126 K (24%; +37 K) with graphite, against 86 K. Temperatures outside 50 to 650 °C count as those ends, and without graphite 9 of the 15 precursors didn't decompose below 650 °C. Most of the processes that grew the metal burn the ligands of Ru, Rh or Ir, and none confirms the model's growth from a chloride, or of a silicide or an aluminide. The model also missed our pass mark on published processes for Co, Cu, Ni, Pt, W and four nitrides, with no silicide or aluminide among them. They were listed beforehand, but the model was then changed after runs on closely related cycles, and a few weren't calculated. In rev-vdW-DF2 it grew the metal in 13 of 15 that did (7 if every adsorbate crowds every other, and 4 in RPBE), though two of those were only a Cu precursor's own decomposition. The count stayed at 13 until more of nitrogen's steps were added, which made it 14, but that came after these results had been seen, so the gain is no test. It grew the metal in just 2 of 12 more that had been set aside as poorer tests. It grew a conducting nitride in 2 of 10 that did, and only from 450 °C. Of 28 that gave an oxide, another nitride or nothing, it wrongly grew the conductor in 11 (4 with that crowding), and nothing in 14. With O₂ or O₃ as the only co-reactant, all 12 processes of Co, Cu, Ni and W really gave oxides, but it gave the metal in 7. It was off by a mean 122 K (23% of the absolute temperature; +89 K with its sign) in 11 lowest reported temperatures of growth, most of all on the nitrides, against 79 K for guessing their median. In 11 temperatures of decomposition, many only bounds and none on Cu or Ni, it was off by 264 K (51%; +264 K), or 135 K (26%; +84 K) with graphite, against 66 K. Those figures count as 650 °C the 2 that didn't grow below that, and the 7 that didn't decompose (1 with graphite)."], "members": [{"member": "Mo(110)", "note": "None up to 923 K in RPBE. Perhaps lower in rev-vdW-DF2, r²SCAN+rVV10 and optB88-vdW. The precursor's carbon has no sink in the model's main runs, so any that stays shuts the face, and limits the growth by assumption. A lack of deposition by the precursor alone, or a window's upper end, is therefore no sign that it's stable. In the other limit, if its carbon can also become graphite with no barrier, which may be too easy, the precursor alone first goes on depositing at 550 °C in rev-vdW-DF2. Only bare C atoms and chains become graphite, so any other fragments can jam the face, and delay that by over 100 K. Near or below the simulated amounts of C*, DFT's layers rebuild the face or react, so their saturation is unsure, and a real face may go on reacting.", "rev-vdW-DF2": 323.0, "r²SCAN+rVV10": 323.0, "optB88-vdW": 323.0}, {"member": "Mo(111)", "note": "None up to 923 K in RPBE. Perhaps lower in rev-vdW-DF2, r²SCAN+rVV10 and optB88-vdW. The precursor's carbon has no sink in the model's main runs, so any that stays shuts the face, and limits the growth by assumption. A lack of deposition by the precursor alone, or a window's upper end, is therefore no sign that it's stable. In the other limit, if its carbon can also become graphite with no barrier, which may be too easy, the precursor alone first goes on depositing at 225 °C in rev-vdW-DF2. Only bare C atoms and chains become graphite, so any other fragments can jam the face, and delay that by over 100 K.", "rev-vdW-DF2": 323.0, "r²SCAN+rVV10": 323.0, "optB88-vdW": 323.0}, {"member": "Mo(321)", "note": "Perhaps lower in rev-vdW-DF2, r²SCAN+rVV10, optB88-vdW and RPBE. In the model all sites are alike, and each fragment and top has the best place that was found, so on this face every site can act as the step's edge, and the terraces have no paths of their own. The precursor's carbon has no sink in the model's main runs, so any that stays shuts the face, and limits the growth by assumption. A lack of deposition by the precursor alone, or a window's upper end, is therefore no sign that it's stable. In the other limit, if its carbon can also become graphite with no barrier, which may be too easy, the precursor alone first goes on depositing at 325 °C in rev-vdW-DF2. Only bare C atoms and chains become graphite, so any other fragments can jam the face, and delay that by over 100 K. Near or below the simulated amounts of C*, DFT's layers rebuild the face or react, so their saturation is unsure, and a real face may go on reacting.", "rev-vdW-DF2": 323.0, "r²SCAN+rVV10": 323.0, "optB88-vdW": 323.0, "RPBE": 323.0}, {"member": "Mo₃Si(110)", "note": "None up to 923 K in RPBE. Perhaps lower in rev-vdW-DF2. Any metal from the precursor by itself grows at this compound face's rates, though it would soon cover the face, so such growth may be false. The precursor's carbon has no sink in the model's main runs, so any that stays shuts the face, and limits the growth by assumption. A lack of deposition by the precursor alone, or a window's upper end, is therefore no sign that it's stable. In the other limit, if its carbon can also become graphite with no barrier, which may be too easy, the precursor alone first goes on depositing at 250 °C in rev-vdW-DF2. Only bare C atoms and chains become graphite, so any other fragments can jam the face, and delay that by over 100 K. Near or below the simulated amounts of N*, DFT's layers rebuild the face or react, so their saturation is unsure, and a real face may go on reacting.", "rev-vdW-DF2": 323.0, "r²SCAN+rVV10": 348.0, "optB88-vdW": 348.0}, {"member": "Mo₅Si₃(110)", "note": "None up to 923 K in RPBE. Perhaps lower in rev-vdW-DF2, r²SCAN+rVV10 and optB88-vdW. Any metal from the precursor by itself grows at this compound face's rates, though it would soon cover the face, so such growth may be false. The precursor's carbon has no sink in the model's main runs, so any that stays shuts the face, and limits the growth by assumption. A lack of deposition by the precursor alone, or a window's upper end, is therefore no sign that it's stable. In the other limit, if its carbon can also become graphite with no barrier, which may be too easy, the precursor alone first goes on depositing at 475 °C in rev-vdW-DF2. Only bare C atoms and chains become graphite, so any other fragments can jam the face, and delay that by over 100 K. Near or below the simulated amounts of N*, DFT's layers rebuild the face or react, so their saturation is unsure, and a real face may go on reacting.", "rev-vdW-DF2": 323.0, "r²SCAN+rVV10": 323.0, "optB88-vdW": 323.0}, {"member": "hexagonal MoSi₂(10-11)", "note": "None up to 923 K in RPBE. Perhaps lower in rev-vdW-DF2, r²SCAN+rVV10 and optB88-vdW. Any metal from the precursor by itself grows at this compound face's rates, though it would soon cover the face, so such growth may be false. The precursor's carbon has no sink in the model's main runs, so any that stays shuts the face, and limits the growth by assumption. A lack of deposition by the precursor alone, or a window's upper end, is therefore no sign that it's stable. In the other limit, if its carbon can also become graphite with no barrier, which may be too easy, the precursor alone first goes on depositing at 550 °C in rev-vdW-DF2. Only bare C atoms and chains become graphite, so any other fragments can jam the face, and delay that by over 100 K. Near or below the simulated amounts of N*, DFT's layers rebuild the face or react, so their saturation is unsure, and a real face may go on reacting.", "rev-vdW-DF2": 323.0, "r²SCAN+rVV10": 323.0, "optB88-vdW": 323.0}, {"member": "tetragonal MoSi₂(110)", "note": "None up to 923 K in RPBE. Perhaps lower in rev-vdW-DF2, r²SCAN+rVV10 and optB88-vdW. Any metal from the precursor by itself grows at this compound face's rates, though it would soon cover the face, so such growth may be false. The precursor's carbon has no sink in the model's main runs, so any that stays shuts the face, and limits the growth by assumption. A lack of deposition by the precursor alone, or a window's upper end, is therefore no sign that it's stable. In the other limit, if its carbon can also become graphite with no barrier, which may be too easy, the precursor alone first goes on depositing at 400 °C in rev-vdW-DF2. Only bare C atoms and chains become graphite, so any other fragments can jam the face, and delay that by over 100 K. Near or below the simulated amounts of N*, DFT's layers rebuild the face or react, so their saturation is unsure, and a real face may go on reacting.", "rev-vdW-DF2": 323.0, "r²SCAN+rVV10": 323.0, "optB88-vdW": 323.0}, {"member": "tetragonal MoSi₂(112)", "note": "None up to 923 K in rev-vdW-DF2, r²SCAN+rVV10, optB88-vdW and RPBE. Any metal from the precursor by itself grows at this compound face's rates, though it would soon cover the face, so such growth may be false. The precursor's carbon has no sink in the model's main runs, so any that stays shuts the face, and limits the growth by assumption. A lack of deposition by the precursor alone, or a window's upper end, is therefore no sign that it's stable. In the other limit, if its carbon can also become graphite with no barrier, which may be too easy, the precursor alone first goes on depositing at 500 °C in rev-vdW-DF2. Only bare C atoms and chains become graphite, so any other fragments can jam the face, and delay that by over 100 K. Near or below the simulated amounts of N*, DFT's layers rebuild the face or react, so their saturation is unsure, and a real face may go on reacting."}], "agreement": {"margin": 25.0, "all methods but RPBE": {"on_each_member's_sign": {"agree": 7, "disagree": 0}, "on_each_pair's_order": {"agree": 0, "disagree": 0, "too_close_to_tell": 21}}, "all methods": {"on_each_member's_sign": {"agree": 7, "disagree": 0}, "on_each_pair's_order": {"agree": 0, "disagree": 0, "too_close_to_tell": 21}}, "r²SCAN+rVV10 against rev-vdW-DF2": {"on_each_member's_sign": {"agree": 7, "disagree": 0}, "on_each_pair's_order": {"agree": 0, "disagree": 0, "too_close_to_tell": 21}, "mean_difference": 3.57, "mean_absolute_difference_as_percent_of_the_mean_size": 1.1, "mean_absolute_difference_in_changes_between_members_as_percent_of_their_mean_size": null}, "optB88-vdW against rev-vdW-DF2": {"on_each_member's_sign": {"agree": 7, "disagree": 0}, "on_each_pair's_order": {"agree": 0, "disagree": 0, "too_close_to_tell": 21}, "mean_difference": 3.57, "mean_absolute_difference_as_percent_of_the_mean_size": 1.1, "mean_absolute_difference_in_changes_between_members_as_percent_of_their_mean_size": null}}}, {"quantity": "the lowest temperature at which the precursor by itself goes on depositing if its carbon can also become graphite with no barrier, in K", "methods_and_checks": ["Our own mean-field simulations of thermal ALD on one face of the film, every 25 °C from 50 to 650 °C, with rate constants from plane-wave DFT: rev-vdW-DF2's structures and vibrations, and each functional's single points. Doses are 10 Pa of the precursor for 2 s and 100 Pa of each co-reactant for 10 s. optB88-vdW is close kin to rev-vdW-DF2, and RPBE has no dispersion, which can give a molecule a false barrier to landing. The model has only the film's own surface and buries free carbon only where a quantity says so, so it can miss the decomposition that ends a real window. It assumes that by-products never return, so that an uphill cycle can run, that a dose of Si or B limits itself, and that just one layer of a compound film can react in a cycle, and mixes freely. It also assumes that H and a co-reactant's own species don't crowd the precursor's, though in DFT's layers they do. Many windows rest on that, so a note gives rev-vdW-DF2's value with shared crowding where it differs. Each cycle has its own list of steps, whose choice can change a carbon-bearing precursor's growth hundreds of times, and decide whether there is any. A full layer can jam, since a step's products need their whole size in it, which can give a false lack of growth. Growth can be very sensitive to those sizes: making one residue 7% smaller cut one cycle's a hundredfold, and giving fragments that differ only in H their own sizes, in place of one, moved some onsets by over 200 K, in several functionals alike. Growth counts as the film's where it's near its composition, the precursor doesn't go on depositing with its residues, and no one foreign solid stays favoured, with over one atom a nm² of its foreign elements on the face, through all the doses (in unlimited growth, the precursor's) of the last cycle, or of most of the last ones where they swing. One usually is after some dose, so a real film may be impure. Growth doesn't count as self-limited where a longer dose of the precursor, or of a co-reactant with Al or Zn, was found to raise the deposit steeply, to several layers. All four functionals put every checked deposition from a halide, a carbonyl or RuO4 too far uphill, by about half of its enthalpy's mean size, so a lack of growth, or etching, may be false even where they agree. This model missed our pass mark against published processes (70% of each outcome right, and temperatures within 50 K, better than guessing their median and 75% in order). So did an earlier version, whose cases guided its changes. It ran at its own doses, on flat faces, and is fitted to no case, but wasn't built blind to any. Growth counted, self-limited or not, at any temperature that the paper tried, unless one foreign solid stayed favoured. The figures are rev-vdW-DF2's. Its new cases are too few for a pass. Of 6 processes that grew the metal, it grew it in 3, but all of those are just old cases with one more dose. In 6 that grew an oxide or a nitride, it grew no metal, but nothing else either. For 7 precursors, its temperatures of decomposition were a mean 219 K from the published ones (42% of the absolute temperature; +162 K with its sign), or 120 K (23%; +40 K) if their carbon can become graphite, against 85 K for guessing their median. Many of the published ones are only upper bounds, and one is disputed. On the old cases, which are no test of the changes, it grew the metal in 19 of the 24 that did (RPBE in 4, and rev-vdW-DF2 in 2 if every adsorbate crowds every other), and wrongly in 3 of the 11 that didn't. It was off by 78 K (16%; +58 K) in 18 lowest reported temperatures of growth, against 47 K for guessing, and by 267 K (50%; +255 K) in 8 of decomposition, or 126 K (24%; +37 K) with graphite, against 86 K. Temperatures outside 50 to 650 °C count as those ends, and without graphite 9 of the 15 precursors didn't decompose below 650 °C. Most of the processes that grew the metal burn the ligands of Ru, Rh or Ir, and none confirms the model's growth from a chloride, or of a silicide or an aluminide. The model also missed our pass mark on published processes for Co, Cu, Ni, Pt, W and four nitrides, with no silicide or aluminide among them. They were listed beforehand, but the model was then changed after runs on closely related cycles, and a few weren't calculated. In rev-vdW-DF2 it grew the metal in 13 of 15 that did (7 if every adsorbate crowds every other, and 4 in RPBE), though two of those were only a Cu precursor's own decomposition. The count stayed at 13 until more of nitrogen's steps were added, which made it 14, but that came after these results had been seen, so the gain is no test. It grew the metal in just 2 of 12 more that had been set aside as poorer tests. It grew a conducting nitride in 2 of 10 that did, and only from 450 °C. Of 28 that gave an oxide, another nitride or nothing, it wrongly grew the conductor in 11 (4 with that crowding), and nothing in 14. With O₂ or O₃ as the only co-reactant, all 12 processes of Co, Cu, Ni and W really gave oxides, but it gave the metal in 7. It was off by a mean 122 K (23% of the absolute temperature; +89 K with its sign) in 11 lowest reported temperatures of growth, most of all on the nitrides, against 79 K for guessing their median. In 11 temperatures of decomposition, many only bounds and none on Cu or Ni, it was off by 264 K (51%; +264 K), or 135 K (26%; +84 K) with graphite, against 66 K. Those figures count as 650 °C the 2 that didn't grow below that, and the 7 that didn't decompose (1 with graphite)."], "members": [{"member": "Mo(110)", "note": "No temperature can be given in RPBE. The precursor's carbon has no sink in the model's main runs, so any that stays shuts the face, and limits the growth by assumption. A lack of deposition by the precursor alone, or a window's upper end, is therefore no sign that it's stable. In the other limit, if its carbon can also become graphite with no barrier, which may be too easy, the precursor alone first goes on depositing at 550 °C in rev-vdW-DF2. Only bare C atoms and chains become graphite, so any other fragments can jam the face, and delay that by over 100 K. Near or below the simulated amounts of C*, DFT's layers rebuild the face or react, so their saturation is unsure, and a real face may go on reacting.", "r²SCAN+rVV10": 873.0}, {"member": "Mo(111)", "note": "No temperature can be given in RPBE. The precursor's carbon has no sink in the model's main runs, so any that stays shuts the face, and limits the growth by assumption. A lack of deposition by the precursor alone, or a window's upper end, is therefore no sign that it's stable. In the other limit, if its carbon can also become graphite with no barrier, which may be too easy, the precursor alone first goes on depositing at 225 °C in rev-vdW-DF2. Only bare C atoms and chains become graphite, so any other fragments can jam the face, and delay that by over 100 K.", "rev-vdW-DF2": 498.0, "r²SCAN+rVV10": 523.0, "optB88-vdW": 523.0}, {"member": "Mo(321)", "note": "No temperature can be given in RPBE. With shared crowding, 573 K. In the model all sites are alike, and each fragment and top has the best place that was found, so on this face every site can act as the step's edge, and the terraces have no paths of their own. The precursor's carbon has no sink in the model's main runs, so any that stays shuts the face, and limits the growth by assumption. A lack of deposition by the precursor alone, or a window's upper end, is therefore no sign that it's stable. In the other limit, if its carbon can also become graphite with no barrier, which may be too easy, the precursor alone first goes on depositing at 325 °C in rev-vdW-DF2. Only bare C atoms and chains become graphite, so any other fragments can jam the face, and delay that by over 100 K. Near or below the simulated amounts of C*, DFT's layers rebuild the face or react, so their saturation is unsure, and a real face may go on reacting.", "rev-vdW-DF2": 598.0, "r²SCAN+rVV10": 598.0, "optB88-vdW": 598.0}, {"member": "Mo₃Si(110)", "note": "No temperature can be given in RPBE. Any metal from the precursor by itself grows at this compound face's rates, though it would soon cover the face, so such growth may be false. The precursor's carbon has no sink in the model's main runs, so any that stays shuts the face, and limits the growth by assumption. A lack of deposition by the precursor alone, or a window's upper end, is therefore no sign that it's stable. In the other limit, if its carbon can also become graphite with no barrier, which may be too easy, the precursor alone first goes on depositing at 250 °C in rev-vdW-DF2. Only bare C atoms and chains become graphite, so any other fragments can jam the face, and delay that by over 100 K. Near or below the simulated amounts of N*, DFT's layers rebuild the face or react, so their saturation is unsure, and a real face may go on reacting.", "rev-vdW-DF2": 523.0, "optB88-vdW": 573.0}, {"member": "Mo₅Si₃(110)", "note": "No temperature can be given in RPBE. Any metal from the precursor by itself grows at this compound face's rates, though it would soon cover the face, so such growth may be false. The precursor's carbon has no sink in the model's main runs, so any that stays shuts the face, and limits the growth by assumption. A lack of deposition by the precursor alone, or a window's upper end, is therefore no sign that it's stable. In the other limit, if its carbon can also become graphite with no barrier, which may be too easy, the precursor alone first goes on depositing at 475 °C in rev-vdW-DF2. Only bare C atoms and chains become graphite, so any other fragments can jam the face, and delay that by over 100 K. Near or below the simulated amounts of N*, DFT's layers rebuild the face or react, so their saturation is unsure, and a real face may go on reacting.", "rev-vdW-DF2": 748.0, "optB88-vdW": 798.0}, {"member": "hexagonal MoSi₂(10-11)", "note": "No temperature can be given in RPBE. Any metal from the precursor by itself grows at this compound face's rates, though it would soon cover the face, so such growth may be false. The precursor's carbon has no sink in the model's main runs, so any that stays shuts the face, and limits the growth by assumption. A lack of deposition by the precursor alone, or a window's upper end, is therefore no sign that it's stable. In the other limit, if its carbon can also become graphite with no barrier, which may be too easy, the precursor alone first goes on depositing at 550 °C in rev-vdW-DF2. Only bare C atoms and chains become graphite, so any other fragments can jam the face, and delay that by over 100 K. Near or below the simulated amounts of N*, DFT's layers rebuild the face or react, so their saturation is unsure, and a real face may go on reacting.", "r²SCAN+rVV10": 923.0}, {"member": "tetragonal MoSi₂(110)", "note": "No temperature can be given in RPBE. Any metal from the precursor by itself grows at this compound face's rates, though it would soon cover the face, so such growth may be false. The precursor's carbon has no sink in the model's main runs, so any that stays shuts the face, and limits the growth by assumption. A lack of deposition by the precursor alone, or a window's upper end, is therefore no sign that it's stable. In the other limit, if its carbon can also become graphite with no barrier, which may be too easy, the precursor alone first goes on depositing at 400 °C in rev-vdW-DF2. Only bare C atoms and chains become graphite, so any other fragments can jam the face, and delay that by over 100 K. Near or below the simulated amounts of N*, DFT's layers rebuild the face or react, so their saturation is unsure, and a real face may go on reacting.", "rev-vdW-DF2": 673.0, "r²SCAN+rVV10": 873.0, "optB88-vdW": 673.0}, {"member": "tetragonal MoSi₂(112)", "note": "No temperature can be given in RPBE. With shared crowding, 573 K. Any metal from the precursor by itself grows at this compound face's rates, though it would soon cover the face, so such growth may be false. The precursor's carbon has no sink in the model's main runs, so any that stays shuts the face, and limits the growth by assumption. A lack of deposition by the precursor alone, or a window's upper end, is therefore no sign that it's stable. In the other limit, if its carbon can also become graphite with no barrier, which may be too easy, the precursor alone first goes on depositing at 500 °C in rev-vdW-DF2. Only bare C atoms and chains become graphite, so any other fragments can jam the face, and delay that by over 100 K. Near or below the simulated amounts of N*, DFT's layers rebuild the face or react, so their saturation is unsure, and a real face may go on reacting.", "rev-vdW-DF2": 773.0, "r²SCAN+rVV10": 523.0, "optB88-vdW": 798.0}]}, {"quantity": "the width of the film's window of self-limited growth up to 400 °C, in K (25 for each temperature in it)", "methods_and_checks": ["Our own mean-field simulations of thermal ALD on one face of the film, every 25 °C from 50 to 650 °C, with rate constants from plane-wave DFT: rev-vdW-DF2's structures and vibrations, and each functional's single points. Doses are 10 Pa of the precursor for 2 s and 100 Pa of each co-reactant for 10 s. optB88-vdW is close kin to rev-vdW-DF2, and RPBE has no dispersion, which can give a molecule a false barrier to landing. The model has only the film's own surface and buries free carbon only where a quantity says so, so it can miss the decomposition that ends a real window. It assumes that by-products never return, so that an uphill cycle can run, that a dose of Si or B limits itself, and that just one layer of a compound film can react in a cycle, and mixes freely. It also assumes that H and a co-reactant's own species don't crowd the precursor's, though in DFT's layers they do. Many windows rest on that, so a note gives rev-vdW-DF2's value with shared crowding where it differs. Each cycle has its own list of steps, whose choice can change a carbon-bearing precursor's growth hundreds of times, and decide whether there is any. A full layer can jam, since a step's products need their whole size in it, which can give a false lack of growth. Growth can be very sensitive to those sizes: making one residue 7% smaller cut one cycle's a hundredfold, and giving fragments that differ only in H their own sizes, in place of one, moved some onsets by over 200 K, in several functionals alike. Growth counts as the film's where it's near its composition, the precursor doesn't go on depositing with its residues, and no one foreign solid stays favoured, with over one atom a nm² of its foreign elements on the face, through all the doses (in unlimited growth, the precursor's) of the last cycle, or of most of the last ones where they swing. One usually is after some dose, so a real film may be impure. Growth doesn't count as self-limited where a longer dose of the precursor, or of a co-reactant with Al or Zn, was found to raise the deposit steeply, to several layers. All four functionals put every checked deposition from a halide, a carbonyl or RuO4 too far uphill, by about half of its enthalpy's mean size, so a lack of growth, or etching, may be false even where they agree. This model missed our pass mark against published processes (70% of each outcome right, and temperatures within 50 K, better than guessing their median and 75% in order). So did an earlier version, whose cases guided its changes. It ran at its own doses, on flat faces, and is fitted to no case, but wasn't built blind to any. Growth counted, self-limited or not, at any temperature that the paper tried, unless one foreign solid stayed favoured. The figures are rev-vdW-DF2's. Its new cases are too few for a pass. Of 6 processes that grew the metal, it grew it in 3, but all of those are just old cases with one more dose. In 6 that grew an oxide or a nitride, it grew no metal, but nothing else either. For 7 precursors, its temperatures of decomposition were a mean 219 K from the published ones (42% of the absolute temperature; +162 K with its sign), or 120 K (23%; +40 K) if their carbon can become graphite, against 85 K for guessing their median. Many of the published ones are only upper bounds, and one is disputed. On the old cases, which are no test of the changes, it grew the metal in 19 of the 24 that did (RPBE in 4, and rev-vdW-DF2 in 2 if every adsorbate crowds every other), and wrongly in 3 of the 11 that didn't. It was off by 78 K (16%; +58 K) in 18 lowest reported temperatures of growth, against 47 K for guessing, and by 267 K (50%; +255 K) in 8 of decomposition, or 126 K (24%; +37 K) with graphite, against 86 K. Temperatures outside 50 to 650 °C count as those ends, and without graphite 9 of the 15 precursors didn't decompose below 650 °C. Most of the processes that grew the metal burn the ligands of Ru, Rh or Ir, and none confirms the model's growth from a chloride, or of a silicide or an aluminide. The model also missed our pass mark on published processes for Co, Cu, Ni, Pt, W and four nitrides, with no silicide or aluminide among them. They were listed beforehand, but the model was then changed after runs on closely related cycles, and a few weren't calculated. In rev-vdW-DF2 it grew the metal in 13 of 15 that did (7 if every adsorbate crowds every other, and 4 in RPBE), though two of those were only a Cu precursor's own decomposition. The count stayed at 13 until more of nitrogen's steps were added, which made it 14, but that came after these results had been seen, so the gain is no test. It grew the metal in just 2 of 12 more that had been set aside as poorer tests. It grew a conducting nitride in 2 of 10 that did, and only from 450 °C. Of 28 that gave an oxide, another nitride or nothing, it wrongly grew the conductor in 11 (4 with that crowding), and nothing in 14. With O₂ or O₃ as the only co-reactant, all 12 processes of Co, Cu, Ni and W really gave oxides, but it gave the metal in 7. It was off by a mean 122 K (23% of the absolute temperature; +89 K with its sign) in 11 lowest reported temperatures of growth, most of all on the nitrides, against 79 K for guessing their median. In 11 temperatures of decomposition, many only bounds and none on Cu or Ni, it was off by 264 K (51%; +264 K), or 135 K (26%; +84 K) with graphite, against 66 K. Those figures count as 650 °C the 2 that didn't grow below that, and the 7 that didn't decompose (1 with graphite)."], "members": [{"member": "Mo(110)", "note": "The precursor's carbon has no sink in the model's main runs, so any that stays shuts the face, and limits the growth by assumption. A lack of deposition by the precursor alone, or a window's upper end, is therefore no sign that it's stable. In the other limit, if its carbon can also become graphite with no barrier, which may be too easy, the precursor alone first goes on depositing at 550 °C in rev-vdW-DF2. Only bare C atoms and chains become graphite, so any other fragments can jam the face, and delay that by over 100 K. Near or below the simulated amounts of C*, DFT's layers rebuild the face or react, so their saturation is unsure, and a real face may go on reacting.", "rev-vdW-DF2": 0.0, "r²SCAN+rVV10": 0.0, "optB88-vdW": 0.0, "RPBE": 0.0}, {"member": "Mo(111)", "note": "The precursor's carbon has no sink in the model's main runs, so any that stays shuts the face, and limits the growth by assumption. A lack of deposition by the precursor alone, or a window's upper end, is therefore no sign that it's stable. In the other limit, if its carbon can also become graphite with no barrier, which may be too easy, the precursor alone first goes on depositing at 225 °C in rev-vdW-DF2. Only bare C atoms and chains become graphite, so any other fragments can jam the face, and delay that by over 100 K.", "rev-vdW-DF2": 0.0, "r²SCAN+rVV10": 0.0, "optB88-vdW": 0.0, "RPBE": 0.0}, {"member": "Mo(321)", "note": "In the model all sites are alike, and each fragment and top has the best place that was found, so on this face every site can act as the step's edge, and the terraces have no paths of their own. The precursor's carbon has no sink in the model's main runs, so any that stays shuts the face, and limits the growth by assumption. A lack of deposition by the precursor alone, or a window's upper end, is therefore no sign that it's stable. In the other limit, if its carbon can also become graphite with no barrier, which may be too easy, the precursor alone first goes on depositing at 325 °C in rev-vdW-DF2. Only bare C atoms and chains become graphite, so any other fragments can jam the face, and delay that by over 100 K. Near or below the simulated amounts of C*, DFT's layers rebuild the face or react, so their saturation is unsure, and a real face may go on reacting.", "rev-vdW-DF2": 0.0, "r²SCAN+rVV10": 0.0, "optB88-vdW": 0.0, "RPBE": 0.0}, {"member": "Mo₃Si(110)", "note": "Any metal from the precursor by itself grows at this compound face's rates, though it would soon cover the face, so such growth may be false. The precursor's carbon has no sink in the model's main runs, so any that stays shuts the face, and limits the growth by assumption. A lack of deposition by the precursor alone, or a window's upper end, is therefore no sign that it's stable. In the other limit, if its carbon can also become graphite with no barrier, which may be too easy, the precursor alone first goes on depositing at 250 °C in rev-vdW-DF2. Only bare C atoms and chains become graphite, so any other fragments can jam the face, and delay that by over 100 K. Near or below the simulated amounts of N*, DFT's layers rebuild the face or react, so their saturation is unsure, and a real face may go on reacting.", "rev-vdW-DF2": 0.0, "r²SCAN+rVV10": 0.0, "optB88-vdW": 0.0, "RPBE": 0.0}, {"member": "Mo₅Si₃(110)", "note": "Any metal from the precursor by itself grows at this compound face's rates, though it would soon cover the face, so such growth may be false. The precursor's carbon has no sink in the model's main runs, so any that stays shuts the face, and limits the growth by assumption. A lack of deposition by the precursor alone, or a window's upper end, is therefore no sign that it's stable. In the other limit, if its carbon can also become graphite with no barrier, which may be too easy, the precursor alone first goes on depositing at 475 °C in rev-vdW-DF2. Only bare C atoms and chains become graphite, so any other fragments can jam the face, and delay that by over 100 K. Near or below the simulated amounts of N*, DFT's layers rebuild the face or react, so their saturation is unsure, and a real face may go on reacting.", "rev-vdW-DF2": 0.0, "r²SCAN+rVV10": 0.0, "optB88-vdW": 0.0, "RPBE": 0.0}, {"member": "hexagonal MoSi₂(10-11)", "note": "Any metal from the precursor by itself grows at this compound face's rates, though it would soon cover the face, so such growth may be false. The precursor's carbon has no sink in the model's main runs, so any that stays shuts the face, and limits the growth by assumption. A lack of deposition by the precursor alone, or a window's upper end, is therefore no sign that it's stable. In the other limit, if its carbon can also become graphite with no barrier, which may be too easy, the precursor alone first goes on depositing at 550 °C in rev-vdW-DF2. Only bare C atoms and chains become graphite, so any other fragments can jam the face, and delay that by over 100 K. At 125 °C in rev-vdW-DF2 the cycles don't settle, but swing, and their mean is given. Such swings need the model's uniform layer, and may not be real. Near or below the simulated amounts of N*, DFT's layers rebuild the face or react, so their saturation is unsure, and a real face may go on reacting.", "rev-vdW-DF2": 0.0, "r²SCAN+rVV10": 0.0, "optB88-vdW": 0.0, "RPBE": 0.0}, {"member": "tetragonal MoSi₂(110)", "note": "Any metal from the precursor by itself grows at this compound face's rates, though it would soon cover the face, so such growth may be false. The precursor's carbon has no sink in the model's main runs, so any that stays shuts the face, and limits the growth by assumption. A lack of deposition by the precursor alone, or a window's upper end, is therefore no sign that it's stable. In the other limit, if its carbon can also become graphite with no barrier, which may be too easy, the precursor alone first goes on depositing at 400 °C in rev-vdW-DF2. Only bare C atoms and chains become graphite, so any other fragments can jam the face, and delay that by over 100 K. Near or below the simulated amounts of N*, DFT's layers rebuild the face or react, so their saturation is unsure, and a real face may go on reacting.", "rev-vdW-DF2": 0.0, "r²SCAN+rVV10": 0.0, "optB88-vdW": 0.0, "RPBE": 0.0}, {"member": "tetragonal MoSi₂(112)", "note": "Any metal from the precursor by itself grows at this compound face's rates, though it would soon cover the face, so such growth may be false. The precursor's carbon has no sink in the model's main runs, so any that stays shuts the face, and limits the growth by assumption. A lack of deposition by the precursor alone, or a window's upper end, is therefore no sign that it's stable. In the other limit, if its carbon can also become graphite with no barrier, which may be too easy, the precursor alone first goes on depositing at 500 °C in rev-vdW-DF2. Only bare C atoms and chains become graphite, so any other fragments can jam the face, and delay that by over 100 K. Near or below the simulated amounts of N* and Si*, DFT's layers rebuild the face or react, so their saturation is unsure, and a real face may go on reacting.", "rev-vdW-DF2": 0.0, "r²SCAN+rVV10": 0.0, "optB88-vdW": 0.0, "RPBE": 0.0}], "agreement": {"margin": 25.0, "all methods but RPBE": {"on_each_member's_sign": {"agree": 0, "disagree": 0, "too_close_to_tell": 8}, "on_each_pair's_order": {"agree": 0, "disagree": 0, "too_close_to_tell": 28}}, "all methods": {"on_each_member's_sign": {"agree": 0, "disagree": 0, "too_close_to_tell": 8}, "on_each_pair's_order": {"agree": 0, "disagree": 0, "too_close_to_tell": 28}}, "r²SCAN+rVV10 against rev-vdW-DF2": {"on_each_member's_sign": {"agree": 0, "disagree": 0, "too_close_to_tell": 8}, "on_each_pair's_order": {"agree": 0, "disagree": 0, "too_close_to_tell": 28}, "mean_difference": 0.0, "mean_absolute_difference_as_percent_of_the_mean_size": null, "mean_absolute_difference_in_changes_between_members_as_percent_of_their_mean_size": null}, "optB88-vdW against rev-vdW-DF2": {"on_each_member's_sign": {"agree": 0, "disagree": 0, "too_close_to_tell": 8}, "on_each_pair's_order": {"agree": 0, "disagree": 0, "too_close_to_tell": 28}, "mean_difference": 0.0, "mean_absolute_difference_as_percent_of_the_mean_size": null, "mean_absolute_difference_in_changes_between_members_as_percent_of_their_mean_size": null}, "RPBE against rev-vdW-DF2": {"on_each_member's_sign": {"agree": 0, "disagree": 0, "too_close_to_tell": 8}, "on_each_pair's_order": {"agree": 0, "disagree": 0, "too_close_to_tell": 28}, "mean_difference": 0.0, "mean_absolute_difference_as_percent_of_the_mean_size": null, "mean_absolute_difference_in_changes_between_members_as_percent_of_their_mean_size": null}}}]}